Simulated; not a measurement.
{"material": "amorphous Al₅₃Si₄₇ oxynitride with 23% N", "family": "silicate, aluminate and oxynitride glasses", "design": {"Al": 53, "Mg": 0, "Sr": 0, "La": 0, "Y": 0, "Sc": 0, "Ta": 0, "Ti": 0, "nitrogen": 23}, "nominal_atomic_percent": {"Al": 20.73, "Si": 18.39, "O": 46.88, "N": 14.0}, "method": "One small cell of this glass, which a learned potential quenched from the melt. r²SCAN in the DFT code relaxed the atoms without spin, in a cell whose volume the potential had set, and HSE06 was run on the result. A gap lies between a cell's highest filled and lowest empty levels at Γ, so tail and defect states count. The formation energy is from the elements' crystals and O₂ and N₂ molecules, with no correction. The quench is many orders of magnitude faster than any real melt's, and the glass has no hydrogen or pores, so a deposited film may be denser or lighter. This composition may crystallise, unmix or lose nitrogen when it is really melted.", "check_against_measurements": "None of these values has been checked against measurements.", "atoms_in_the_cell": {"Al": 17, "N": 11, "O": 39, "Si": 15}, "shows_crystalline_order": false, "formation_energy_ev_per_atom": -2.539, "r2scan_gap_ev": 3.799, "hse06_gap_ev": 4.697, "relaxation": {"converged": true, "steps": 6, "energy_change_ev": -0.096, "largest_force_left_ev_per_angstrom": 0.046}, "structure_from_the_learned_potential": {"cubic_cell_side_angstrom": 10.01, "positions_angstrom": {"Al": [[9.684, 4.762, 0.325], [6.682, 5.032, 3.047], [6.012, 7.518, 1.329], [4.689, 4.474, 5.597], [7.871, 9.387, 1.025], [10.008, 1.597, 4.387], [1.016, 8.574, 1.222], [3.244, 1.265, 2.166], [5.503, 4.912, 0.031], [4.381, 1.63, 5.27], [6.759, 7.822, 3.95], [0.588, 5.423, 7.875], [9.485, 1.323, 0.407], [0.61, 8.06, 4.425], [1.888, 4.302, 5.213], [9.013, 5.993, 5.106], [1.395, 2.845, 8.104]], "N": [[2.64, 2.945, 1.61], [3.692, 5.172, 0.066], [2.833, 6.184, 2.591], [0.76, 5.809, 4.538], [4.337, 7.848, 0.721], [0.419, 4.798, 1.987], [7.673, 1.112, 0.66], [1.102, 4.267, 9.331], [7.627, 6.213, 4.004], [3.435, 5.828, 5.429], [2.327, 8.204, 4.973]], "O": [[6.062, 4.317, 6.602], [8.411, 1.26, 3.805], [6.953, 8.873, 5.304], [5.814, 3.234, 0.233], [3.847, 8.127, 7.092], [1.548, 6.735, 7.254], [6.536, 5.716, 8.911], [9.318, 7.856, 5.592], [4.809, 0.653, 6.648], [1.218, 4.045, 6.803], [3.264, 0.803, 4.028], [5.071, 4.854, 3.846], [1.734, 7.233, 0.383], [2.372, 0.339, 6.542], [7.82, 3.493, 4.917], [1.131, 3.002, 3.985], [6.175, 5.765, 1.514], [2.963, 2.647, 8.842], [0.068, 1.618, 8.669], [2.345, 9.761, 1.381], [4.622, 0.567, 1.349], [5.782, 1.911, 4.329], [7.34, 7.914, 0.065], [7.705, 7.578, 7.523], [8.527, 9.962, 7.211], [7.923, 2.6, 7.42], [3.545, 9.853, 8.967], [7.105, 3.269, 2.514], [9.647, 9.492, 0.704], [5.056, 7.448, 3.583], [3.513, 3.171, 5.486], [8.454, 3.556, 0.293], [0.497, 7.635, 2.68], [0.043, 1.79, 6.119], [7.009, 8.614, 2.363], [9.2, 6.092, 9.165], [8.759, 5.093, 6.668], [0.219, 1.988, 1.842], [0.778, 10.001, 4.258]], "Si": [[7.243, 2.322, 3.905], [7.696, 6.788, 8.899], [1.119, 6.027, 2.894], [3.816, 9.447, 0.506], [7.605, 3.912, 6.504], [2.703, 3.766, 0.018], [3.724, 9.743, 7.38], [3.158, 6.581, 0.872], [7.182, 2.687, 0.833], [2.758, 7.195, 6.283], [9.071, 1.449, 7.322], [4.028, 6.229, 3.806], [8.075, 8.636, 6.395], [2.268, 9.858, 4.971], [1.111, 3.257, 2.305]]}}, "structure_relaxed_by_dft": {"cubic_cell_side_angstrom": 10.01, "positions_angstrom": {"Al": [[9.663, 4.748, 0.322], [6.686, 5.027, 3.038], [5.976, 7.517, 1.414], [4.707, 4.478, 5.578], [7.854, 9.379, 1.029], [9.995, 1.6, 4.371], [1.013, 8.576, 1.216], [3.244, 1.271, 2.15], [5.493, 4.911, 0.025], [4.396, 1.638, 5.281], [6.755, 7.826, 3.98], [0.617, 5.424, 7.905], [9.45, 1.334, 0.413], [0.627, 8.008, 4.445], [1.902, 4.332, 5.226], [8.998, 5.974, 5.097], [1.405, 2.849, 8.121]], "N": [[2.621, 2.946, 1.612], [3.679, 5.172, 0.052], [2.826, 6.184, 2.576], [0.758, 5.821, 4.533], [4.333, 7.856, 0.723], [0.396, 4.79, 1.988], [7.646, 1.103, 0.639], [1.096, 4.255, 9.346], [7.621, 6.217, 3.996], [3.453, 5.838, 5.423], [2.336, 8.209, 4.979]], "O": [[6.078, 4.291, 6.57], [8.392, 1.229, 3.816], [6.928, 8.871, 5.341], [5.789, 3.232, 0.245], [3.847, 8.135, 7.102], [1.565, 6.732, 7.262], [6.537, 5.698, 8.903], [9.299, 7.854, 5.579], [4.854, 0.641, 6.64], [1.247, 4.05, 6.82], [3.267, 0.817, 4.027], [5.066, 4.854, 3.828], [1.737, 7.24, 0.373], [2.41, 0.353, 6.529], [7.878, 3.478, 4.907], [1.115, 3.018, 3.984], [6.17, 5.755, 1.507], [2.97, 2.648, 8.857], [0.063, 1.63, 8.667], [2.344, 9.771, 1.354], [4.624, 0.57, 1.344], [5.788, 1.94, 4.33], [7.303, 7.906, 0.088], [7.708, 7.572, 7.534], [8.526, 9.968, 7.213], [7.937, 2.606, 7.42], [3.586, 9.878, 8.969], [7.116, 3.265, 2.513], [9.634, 9.498, 0.72], [5.069, 7.428, 3.52], [3.516, 3.183, 5.479], [8.445, 3.528, 0.279], [0.497, 7.627, 2.678], [0.041, 1.79, 6.107], [7.009, 8.625, 2.39], [9.187, 6.103, 9.19], [8.772, 5.087, 6.662], [0.187, 1.99, 1.854], [0.786, 10.009, 4.254]], "Si": [[7.256, 2.33, 3.907], [7.678, 6.791, 8.922], [1.116, 6.021, 2.881], [3.82, 9.452, 0.506], [7.625, 3.902, 6.485], [2.701, 3.764, 0.025], [3.753, 9.748, 7.376], [3.162, 6.589, 0.845], [7.161, 2.678, 0.814], [2.771, 7.199, 6.288], [9.079, 1.457, 7.32], [4.025, 6.222, 3.788], [8.073, 8.64, 6.408], [2.268, 9.864, 4.968], [1.095, 3.253, 2.306]]}}, "run_times": ["a learned potential's quench at 7 K/ps in LAMMPS, 4 melts to a run, 4 runs (399 to 401 atoms): 3,459 to 3,627 s each on 4 vCPUs (Intel Xeon).", "a learned potential's quench of 6 small cells in LAMMPS (79 atoms): 281 s on 4 vCPUs (AMD EPYC).", "r²SCAN relaxation, 6 runs (79 to 82 atoms): 13 to 63 s each on 16 vCPUs (AMD EPYC).", "r²SCAN single point, 6 runs (79 to 82 atoms): 5 to 13 s each on 16 vCPUs (AMD EPYC, Intel Xeon).", "HSE06 single point, 6 runs (79 to 82 atoms): 11 to 34 s each on 16 vCPUs (AMD EPYC, Intel Xeon)."]}